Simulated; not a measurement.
{"material": "Pmc2₁ AlGaN₂(100) [wurtzite (11-20)] on I4₁/amd TiO₂(101)", "family": "junctions of semiconductors and insulators", "design": {"substrate": "TiO2 I4_1/amd", "film": "AlGaN2", "fit": 1}, "method": "One abrupt interface between two stoichiometric slabs in vacuum, at 0 K, with the film strained to the substrate. Indices are on the axes of each space group's standard setting. Each crystal was relaxed beforehand in r²SCAN+rVV10 in VASP. The learned potential PET-MAD ranked its faces and endings, and with D3 chose the arrangement, and but for magnetic metals and some other magnets set the film's thinning and inner displacements and each slab's far face, which DFT holds as they are. r²SCAN+rVV10 in our DFT code (PAW, 480 eV, dipole correction) relaxed up to 6 Å on each side of the interface, and the same atoms of each slab alone, for up to three pairs of endings. The values are those of the pair with the highest work of separation less the cost of its two cuts, which is the potential's less what the bare slabs gain in DFT. Band edges are those of the unstrained bulk crystals in HSE06, plus any spin–orbit shift from r²SCAN in VASP, lined up by the atoms' potentials in each slab's middle, and followed to the interface along any field there.", "check_against_measurements": {"summary": "The valence offsets were compared with published measurements on 103 pairs, whatever face was measured, and the conduction offsets on 40, many of them derived from measured gaps. They were 0.91 and 0.93 eV off (root mean square). Half of the valence offsets were within 0.38 eV, but 19 missed by over 1 eV, and the worst by 3.9 eV. Sorted afterwards, those with a face that is said to be made neutral by a partly filled plane, or with a warning of a field, did no better than predicting no change, and those with a gap of over 6 eV were about 1.2 eV off. The work and the dipole are unchecked. About a fifth of the library was added after this comparison: most of its magnets, ordered alloys and semimetals, every crystal of over 24 atoms, and those with Pr, Nd or a noble gas.", "properties": {"valence offset": {"bar": "missed, with a mean error in a change of 0.92 eV, against a bar of 0.35 and 1.76 for predicting no change", "least_change_taken_as_resolved": "0.95 eV"}, "conduction offset": {"bar": "missed, with a mean error in a change of 0.70 eV, against a bar of 0.35 and 1.42 for predicting no change", "least_change_taken_as_resolved": "0.95 eV"}}}, "known_limit": "Our DFT code often warns that a k-mesh, which is shifted off Γ, lacks the crystal's symmetry. For 107 bulk crystals with that warning, the HSE06 gaps were within 0.1 eV of VASP's. Its effect on the slabs is untested.", "warnings": ["Under this face, AlGaN₂'s ordered cell has planes with unlike shares of Ga and Al, where a random alloy's are alike. So its bare levels and the values belong to this ordering and ending, and needn't be the alloy's.", "AlGaN₂ is a small ordered cell, which stands for a crystal whose mixed atoms are usually disordered. Its gap and band edges may differ from a random one's by a few tenths of an eV.", "Nothing tests how far the two crystals would react in time, or whether this interface could be grown. Other faces, endings or oxygen contents can give very different values."], "caution": "Some of these results are doubtful; see the notes after them.", "substrate": {"formula": "TiO2", "space_group": "I4_1/amd", "lattice_lengths_A": [3.785, 3.785, 9.516], "face": "(101)", "cells_in_the_ending": 1, "outer_planes_before_relaxing": "O, TiO at 0.8 Å, TiO at 1.5 Å, O at 2.3 Å", "on_the_relaxed_bare_face": "each element's outermost atom lies at a depth of 0.0 Å for O and 0.8 Å for Ti", "hse06_gap_eV": 3.59, "r2scan_rvv10_gap_without_spin_orbit_coupling_eV": 2.48, "spin_orbit_coupling_included": false, "bare_ionisation_energy_eV": 8.53, "bare_electron_affinity_eV": 4.94}, "film": {"formula": "AlGaN2", "space_group": "Pmc2_1", "lattice_lengths_A": [3.141, 5.435, 5.088], "face": "(100)", "cells_in_the_ending": 1, "outer_planes_before_relaxing": "Al₂N₂, Ga₂N₂ at 1.6 Å", "on_the_relaxed_bare_face": "each element's outermost atom lies at a depth of 0.0 Å for N, 0.2 Å for Al and 1.5 Å for Ga", "note": "The lattice lengths are the unstrained crystal's, and the bare levels the strained film's.", "hse06_gap_eV": 4.39, "r2scan_rvv10_gap_without_spin_orbit_coupling_eV": 3.55, "spin_orbit_coupling_included": true, "bare_ionisation_energy_eV": 6.77, "bare_electron_affinity_eV": 2.38}, "fit": "2 cells of AlGaN₂(100) on 3 of TiO₂(101), with [01-1] along [1-3-1], in 58.2 Å² and 204 atoms; the film is strained by +4.5% and +0.7% in the plane and −1.4% along its normal", "values": {"valence_offset_eV": 1.88, "conduction_offset_eV": 2.68, "work_of_separation_J_per_m2": 1.5, "shortest_distance_across_A": 1.74, "interface_dipole_eV": 0.12, "alignment": "staggered (type II), with the lower conduction edge in TiO₂ and the higher valence edge in AlGaN₂"}, "standard_errors": {}, "definitions": {"valence_offset_eV": "The film's valence edge less the substrate's.", "conduction_offset_eV": "The film's conduction edge less the substrate's.", "work_of_separation_J_per_m2": "The energy to part the interface into two relaxed slabs, with the film still strained.", "shortest_distance_across_A": "The shortest distance between an atom of the substrate and one of the film.", "interface_dipole_eV": "How far joining raises the film's levels against the substrate's, from where a common vacuum level puts them."}, "search": ["the learned potential PET-MAD, with D3's dispersion, relaxed 32 placings of 2 pairs of endings, and has a work of separation of 1.54 J/m² for this one", "TiO₂ ends, before relaxing and in one cell of its face, in O, TiO at 0.8 Å, TiO at 1.5 Å, O at 2.3 Å", "AlGaN₂ ends, before relaxing and in one cell of its face, in Al₂N₂, Ga₂N₂ at 1.6 Å", "AlGaN₂'s indices are on its ordered cell's axes, and its (100) is the (11-20) face of its parent wurtzite"], "other_endings": ["in the same DFT with AlGaN₂ ending in Ga₂N₂, Al₂N₂ at 1.6 Å, which ranks 0.68 J/m² behind: valence offset +1.20 eV, conduction offset +1.99 eV, dipole −0.23 eV and work of separation 0.81 J/m², with a bare ionisation energy of 7.10 eV for AlGaN₂ and Ga–O nearest across (its joined cell's furthest atom, of O, moved 0.79 Å)"], "bonding": "shortest distance across 1.74 Å (Al–O, the film's atom first); contacts within 1.17 times their covalent radii and 0.7 Å of both atoms' shortest: Al–O 6.9 per nm² at 1.74–1.87 Å, N–Ti 3.4 per nm² at 1.95–1.96 Å", "structure": {"cell_A": [[-5.678, -5.121, 0.0], [5.678, -5.121, 0.0], [0.0, 0.0, 51.84]], "symbols": "O Ti O O Ti O O Ti O O Ti O O Ti O O Ti O O Ti O O Ti O O Ti O O Ti O O Ti O O Ti O O Ti O O Ti O O Ti O O Ti O O Ti O O Ti O O Ti O O Ti O O Ti O O Ti O O Ti O O Ti O O Ti O O Ti O O Ti O O Ti O O Ti O O Ti O O Ti O O Ti O O Ti O O Ti O O Ti O O Ti O Ga Ga N N Al Al N N Ga Ga N N Al Al N N Ga Ga N N Al Al N N Ga Ga N N Al Al N N Ga Ga N N Al Al N N Ga Ga N N Al Al N N Ga Ga N N Al Al N N Ga Ga N N Al Al N N Ga Ga N N Al Al N N Ga Ga N N Al Al N N Ga Ga N N Al Al N N Ga Ga N N Al Al N N", "substrate_atoms": 108, "positions_from_the_learned_potential_A": [[-1.9, -4.17, 6.77], [-1.9, -2.56, 7.63], [-0.0, -2.06, 7.41], [3.78, -5.73, 8.18], [-0.01, -0.23, 8.2], [-1.89, -3.5, 9.14], [-0.0, -0.62, 10.24], [-1.89, -3.98, 11.03], [0.0, -3.58, 11.16], [-1.89, -2.1, 11.71], [-0.0, -1.74, 11.86], [-1.89, -5.01, 12.59], [-0.0, -2.07, 13.77], [-0.0, -0.22, 14.5], [-0.0, -4.98, 14.64], [-1.89, -3.5, 15.23], [-0.0, -3.13, 15.38], [-0.0, -1.29, 16.11], [-0.0, -3.47, 17.28], [-0.0, -1.62, 18.02], [3.79, -6.38, 18.16], [-1.89, -4.9, 18.75], [-0.0, -4.53, 18.9], [-0.0, -2.69, 19.63], [-0.0, -4.87, 20.8], [-0.0, -3.02, 21.53], [-1.89, -2.67, 21.81], [-0.03, -1.19, 22.31], [3.79, -5.89, 22.42], [0.18, -4.14, 23.11], [3.78, -5.98, 24.46], [0.13, -4.53, 24.96], [-1.86, -4.35, 25.06], [-0.01, -2.64, 25.47], [-1.88, -2.49, 25.46], [-2.22, -2.46, 27.12], [1.89, -4.17, 6.77], [1.89, -2.56, 7.63], [-1.89, -7.18, 7.41], [-3.79, -5.73, 8.18], [-1.9, -5.35, 8.2], [1.89, -3.5, 9.14], [-1.89, -5.74, 10.24], [1.9, -3.98, 11.03], [3.79, -3.58, 11.16], [1.89, -2.1, 11.71], [-1.89, -6.86, 11.86], [1.89, -5.01, 12.59], [-1.89, -7.19, 13.77], [-1.89, -5.34, 14.5], [3.79, -4.98, 14.64], [1.89, -3.5, 15.23], [-1.89, -8.26, 15.38], [-1.89, -6.41, 16.11], [3.79, -3.47, 17.28], [-1.89, -6.74, 18.02], [-3.79, -6.38, 18.16], [1.89, -4.9, 18.75], [3.79, -4.53, 18.9], [-1.89, -7.81, 19.63], [3.79, -4.87, 20.8], [-1.89, -8.14, 21.53], [1.89, -2.67, 21.65], [-1.89, -6.3, 22.21], [-3.78, -5.95, 22.41], [3.86, -3.97, 23.17], [-3.73, -6.34, 24.32], [3.82, -4.21, 25.0], [2.02, -3.88, 25.23], [-1.97, -7.65, 26.52], [1.7, -2.25, 26.34], [-4.07, -5.48, 26.73], [-0.0, -9.29, 6.77], [-0.0, -7.68, 7.63], [1.89, -7.18, 7.41], [-0.0, -5.73, 8.18], [1.88, -5.35, 8.2], [-0.0, -8.62, 9.14], [1.89, -5.74, 10.24], [0.0, -9.1, 11.03], [-3.79, -3.58, 11.16], [-0.0, -7.22, 11.71], [1.89, -6.86, 11.86], [-0.0, -10.13, 12.59], [1.89, -7.19, 13.77], [1.89, -5.34, 14.5], [-3.79, -4.98, 14.64], [-0.0, -8.62, 15.23], [1.89, -8.26, 15.38], [1.89, -6.41, 16.11], [-3.79, -3.47, 17.28], [1.89, -6.74, 18.02], [-0.0, -6.38, 18.16], [-0.0, -10.02, 18.75], [-3.79, -4.53, 18.9], [1.89, -7.81, 19.63], [-3.79, -4.87, 20.8], [1.89, -8.14, 21.53], [0.02, -7.76, 21.65], [1.93, -6.3, 22.32], [-0.01, -5.96, 22.42], [-3.92, -4.17, 23.1], [-0.14, -6.32, 24.3], [-3.79, -4.65, 24.99], [-0.05, -9.14, 25.35], [1.92, -7.77, 25.14], [0.43, -7.34, 26.03], [0.74, -5.5, 26.51], [-2.36, -4.53, 44.89], [1.82, -1.97, 44.89], [-2.17, -2.71, 45.07], [-4.05, -5.27, 45.06], [-1.18, -2.08, 43.62], [0.64, -4.64, 43.62], [4.53, -5.3, 43.6], [0.61, -2.74, 43.6], [-2.17, -4.64, 42.0], [1.63, -2.08, 42.0], [-2.14, -2.66, 42.03], [-4.08, -5.22, 42.03], [-1.2, -2.07, 40.48], [0.66, -4.64, 40.48], [4.53, -5.29, 40.48], [0.61, -2.73, 40.48], [-2.17, -4.64, 38.93], [1.62, -2.08, 38.93], [-2.15, -2.66, 38.93], [-4.07, -5.23, 38.93], [-1.2, -2.07, 37.39], [0.67, -4.64, 37.39], [4.53, -5.28, 37.39], [0.62, -2.73, 37.38], [-2.17, -4.64, 35.84], [1.62, -2.08, 35.84], [-2.15, -2.66, 35.84], [-4.07, -5.23, 35.84], [-1.2, -2.07, 34.29], [0.67, -4.64, 34.29], [4.53, -5.28, 34.29], [0.62, -2.73, 34.29], [-2.17, -4.64, 32.75], [1.63, -2.08, 32.73], [-2.16, -2.67, 32.78], [-4.07, -5.22, 32.74], [-1.2, -2.07, 31.26], [0.67, -4.67, 31.17], [4.53, -5.29, 31.22], [0.62, -2.74, 31.17], [-2.17, -4.63, 29.67], [1.68, -2.07, 29.66], [-2.13, -2.67, 29.75], [-4.05, -5.22, 29.66], [-1.06, -2.01, 28.33], [0.54, -4.73, 28.16], [4.64, -5.32, 28.19], [0.78, -2.79, 28.01], [3.32, -4.53, 44.89], [1.82, -7.09, 44.89], [-2.17, -7.84, 45.07], [1.63, -5.27, 45.06], [-1.18, -7.2, 43.62], [-5.04, -4.64, 43.62], [-1.15, -5.3, 43.6], [0.61, -7.86, 43.6], [3.51, -4.64, 42.0], [1.63, -7.2, 42.0], [-2.14, -7.78, 42.03], [1.6, -5.22, 42.03], [-1.2, -7.19, 40.48], [-5.02, -4.64, 40.48], [-1.15, -5.29, 40.48], [0.61, -7.85, 40.48], [3.51, -4.64, 38.93], [1.62, -7.2, 38.93], [-2.15, -7.78, 38.93], [1.61, -5.23, 38.93], [-1.2, -7.19, 37.39], [-5.01, -4.64, 37.39], [-1.15, -5.28, 37.39], [0.62, -7.85, 37.38], [3.51, -4.64, 35.84], [1.62, -7.2, 35.84], [-2.15, -7.78, 35.84], [1.61, -5.23, 35.84], [-1.2, -7.19, 34.29], [-5.01, -4.64, 34.29], [-1.15, -5.28, 34.29], [0.62, -7.85, 34.29], [3.51, -4.64, 32.73], [1.62, -7.21, 32.71], [-2.14, -7.78, 32.74], [1.61, -5.23, 32.73], [-1.19, -7.19, 31.19], [-5.02, -4.64, 31.18], [-1.14, -5.29, 31.25], [0.62, -7.84, 31.13], [3.55, -4.67, 29.59], [1.66, -7.22, 29.54], [-2.17, -7.83, 29.68], [1.64, -5.25, 29.6], [-1.27, -7.17, 28.19], [-5.02, -4.67, 28.11], [-1.13, -5.36, 28.34], [0.55, -7.88, 27.92]], "relaxed_positions_A": [[-1.9, -4.17, 6.77], [-1.9, -2.56, 7.63], [-0.0, -2.06, 7.41], [3.78, -5.73, 8.18], [-0.01, -0.23, 8.2], [-1.89, -3.5, 9.14], [-0.0, -0.62, 10.24], [-1.89, -3.98, 11.03], [0.0, -3.58, 11.16], [-1.89, -2.1, 11.71], [0.0, -1.74, 11.86], [-1.89, -5.01, 12.59], [0.0, -2.07, 13.77], [0.0, -0.22, 14.5], [0.0, -4.98, 14.64], [-1.89, -3.5, 15.23], [0.0, -3.13, 15.38], [0.0, -1.29, 16.11], [0.0, -3.47, 17.28], [0.0, -1.62, 18.02], [3.79, -6.38, 18.16], [-1.89, -4.9, 18.75], [0.0, -4.53, 18.9], [0.0, -2.69, 19.63], [0.0, -4.87, 20.8], [0.0, -3.02, 21.53], [-1.89, -2.66, 21.81], [-0.03, -1.19, 22.31], [3.79, -5.89, 22.43], [0.18, -4.13, 23.11], [3.78, -5.98, 24.45], [0.13, -4.51, 24.97], [-1.86, -4.34, 25.07], [-0.01, -2.63, 25.49], [-1.88, -2.49, 25.49], [-2.2, -2.53, 27.15], [1.89, -4.17, 6.77], [1.89, -2.56, 7.63], [-1.89, -7.18, 7.41], [-3.79, -5.73, 8.18], [-1.9, -5.35, 8.2], [1.89, -3.5, 9.14], [-1.89, -5.74, 10.24], [1.9, -3.98, 11.03], [3.79, -3.58, 11.16], [1.89, -2.1, 11.71], [-1.89, -6.86, 11.86], [1.89, -5.01, 12.59], [-1.89, -7.19, 13.77], [-1.89, -5.34, 14.5], [3.79, -4.98, 14.64], [1.89, -3.5, 15.23], [-1.89, -8.26, 15.38], [-1.89, -6.41, 16.11], [3.79, -3.47, 17.28], [-1.89, -6.74, 18.02], [-3.79, -6.38, 18.16], [1.89, -4.9, 18.75], [3.79, -4.53, 18.9], [-1.89, -7.81, 19.63], [3.79, -4.87, 20.8], [-1.89, -8.14, 21.53], [1.89, -2.66, 21.64], [-1.9, -6.3, 22.22], [-3.78, -5.95, 22.43], [3.84, -3.98, 23.16], [-3.72, -6.33, 24.32], [3.82, -4.21, 25.0], [2.03, -3.86, 25.25], [-1.97, -7.63, 26.55], [1.7, -2.24, 26.37], [-4.07, -5.46, 26.74], [-0.0, -9.29, 6.77], [-0.0, -7.68, 7.63], [1.89, -7.18, 7.41], [-0.0, -5.73, 8.18], [1.88, -5.35, 8.2], [-0.0, -8.62, 9.14], [1.89, -5.74, 10.24], [0.0, -9.1, 11.03], [-3.79, -3.58, 11.16], [0.0, -7.22, 11.71], [1.89, -6.86, 11.86], [0.0, -10.13, 12.59], [1.89, -7.19, 13.77], [1.89, -5.34, 14.5], [-3.79, -4.98, 14.64], [0.0, -8.62, 15.23], [1.89, -8.26, 15.38], [1.89, -6.41, 16.11], [-3.79, -3.47, 17.28], [1.89, -6.74, 18.02], [0.0, -6.38, 18.16], [0.0, -10.02, 18.75], [-3.79, -4.53, 18.9], [1.89, -7.81, 19.63], [-3.79, -4.87, 20.8], [1.89, -8.14, 21.53], [0.01, -7.76, 21.64], [1.92, -6.31, 22.32], [-0.01, -5.96, 22.43], [-3.91, -4.16, 23.1], [-0.14, -6.3, 24.3], [-3.8, -4.63, 25.0], [-0.05, -9.13, 25.34], [1.92, -7.76, 25.19], [0.4, -7.33, 26.06], [0.72, -5.48, 26.52], [-2.36, -4.52, 44.92], [1.82, -1.96, 44.91], [-2.17, -2.7, 45.09], [-4.05, -5.26, 45.09], [-1.18, -2.07, 43.65], [0.65, -4.63, 43.65], [4.53, -5.29, 43.63], [0.61, -2.72, 43.63], [-2.17, -4.63, 42.03], [1.63, -2.07, 42.03], [-2.13, -2.65, 42.06], [-4.08, -5.21, 42.06], [-1.2, -2.06, 40.51], [0.67, -4.63, 40.51], [4.53, -5.27, 40.51], [0.61, -2.72, 40.51], [-2.16, -4.63, 38.96], [1.63, -2.07, 38.96], [-2.15, -2.64, 38.96], [-4.07, -5.22, 38.96], [-1.2, -2.06, 37.41], [0.67, -4.63, 37.41], [4.54, -5.27, 37.41], [0.62, -2.72, 37.41], [-2.16, -4.63, 35.86], [1.63, -2.07, 35.86], [-2.15, -2.64, 35.86], [-4.07, -5.22, 35.86], [-1.2, -2.06, 34.31], [0.67, -4.63, 34.31], [4.54, -5.27, 34.31], [0.62, -2.72, 34.31], [-2.16, -4.63, 32.78], [1.64, -2.07, 32.76], [-2.15, -2.65, 32.8], [-4.07, -5.21, 32.76], [-1.2, -2.05, 31.29], [0.67, -4.65, 31.2], [4.53, -5.27, 31.24], [0.62, -2.72, 31.19], [-2.17, -4.61, 29.71], [1.68, -2.05, 29.69], [-2.13, -2.65, 29.78], [-4.06, -5.2, 29.67], [-1.06, -2.0, 28.35], [0.53, -4.71, 28.18], [4.65, -5.31, 28.19], [0.78, -2.77, 28.02], [3.32, -4.52, 44.92], [1.82, -7.08, 44.91], [-2.17, -7.82, 45.09], [1.63, -5.26, 45.09], [-1.18, -7.19, 43.65], [-5.03, -4.63, 43.65], [-1.15, -5.29, 43.63], [0.61, -7.84, 43.63], [3.51, -4.63, 42.03], [1.63, -7.19, 42.03], [-2.13, -7.77, 42.06], [1.6, -5.21, 42.06], [-1.2, -7.18, 40.51], [-5.01, -4.63, 40.51], [-1.15, -5.27, 40.51], [0.61, -7.84, 40.51], [3.52, -4.63, 38.96], [1.63, -7.19, 38.96], [-2.15, -7.76, 38.96], [1.61, -5.22, 38.96], [-1.2, -7.18, 37.41], [-5.01, -4.63, 37.41], [-1.14, -5.27, 37.41], [0.62, -7.84, 37.41], [3.52, -4.63, 35.86], [1.63, -7.19, 35.86], [-2.15, -7.76, 35.86], [1.61, -5.22, 35.86], [-1.2, -7.18, 34.31], [-5.01, -4.63, 34.31], [-1.14, -5.27, 34.31], [0.62, -7.84, 34.31], [3.52, -4.62, 32.76], [1.63, -7.19, 32.75], [-2.14, -7.77, 32.77], [1.62, -5.21, 32.75], [-1.19, -7.18, 31.22], [-5.02, -4.62, 31.21], [-1.14, -5.28, 31.28], [0.63, -7.83, 31.15], [3.55, -4.66, 29.61], [1.66, -7.19, 29.58], [-2.16, -7.82, 29.7], [1.64, -5.23, 29.61], [-1.28, -7.13, 28.21], [-5.02, -4.66, 28.12], [-1.15, -5.33, 28.34], [0.54, -7.86, 27.93]], "largest_force_eV_per_A": 0.017}, "notes_on_the_results": {"warnings": ["The joined cell has rearranged, moving an atom of O in TiO₂ by 2.2 Å, and another search could end elsewhere.", "The crystals have begun to react or mix, and the values include that. These atoms have lost at least half of their shortest bonds to their own crystal, and are bonded to the other: 1 O of TiO₂ (from Ti to Al)."]}, "run_times": ["structure search with the learned potential PET-MAD and D3 (204 atoms): 943 s on 16 vCPUs (AMD EPYC).", "r²SCAN+rVV10 potentials and edges of a bulk crystal in our DFT code, 2 runs (6 to 8 atoms): 5 to 7 s each on 16 vCPUs (AMD EPYC, Intel Xeon).", "HSE06 band edges of a bulk crystal in our DFT code, 2 runs (6 to 8 atoms): 7 to 8 s each on 16 vCPUs (AMD EPYC).", "r²SCAN+rVV10 relaxation of a slab in our DFT code, 5 runs (96 to 204 atoms): 39 to 521 s each on 16 vCPUs (AMD EPYC, Intel Xeon).", "r²SCAN+rVV10 single point of a slab in our DFT code, 5 runs (96 to 204 atoms): 112 to 329 s each on 16 vCPUs (AMD EPYC, Intel Xeon)."]}